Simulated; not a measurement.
{"series": "Adsorption of ammonia and the primary amines, RNH2, on Mo(110), with half a layer of O in threefold hollows (2×1), beyond DFT", "what_changes": "the group R", "about": "These values are gathered from the members' own records, and the series may have further members that aren't given here. A pair of members is compared in the methods that have both. The methods disagree on it if two put it in opposite orders, each by more than any stated margin, and it's otherwise too close to tell if one is within that margin. Signs are counted likewise. A percentage is null where the mean size is within the margin. Agreement between methods doesn't show that they're right.", "quantities": [{"quantity": "adsorption energy, in eV", "methods_and_checks": ["Plane-wave PAW DFT, with one adsorbate in a periodic slab's cell. A learned potential proposed the poses, r²SCAN+rVV10 relaxed the best, and the other functionals took its lowest structure, which they relaxed again on metals and left as it was elsewhere, so another form may be lower in them. Each value is for the lowest structure found in which the adsorbate stays whole, counted from the clean slab and the free adsorbate, and is negative for binding. A member that reacted in every start, or in effect in its lowest structure, is missing. Reactions weren't searched for and no barrier was calculated, so a member with no remark on a lower product may be only metastable too. Members can also differ in their cell, as each one's coverage shows, and unlike surfaces in their slab's thickness and in how fully they're ended. The methods beyond DFT are single points on r²SCAN+rVV10's structures. The RPA takes the whole slab and PBEsol's orbitals, and rSE adds renormalised single excitations. A CCSD(T)-corrected value is RPA+rSE's on the slab, or failing that r²SCAN+rVV10's, plus CCSD(T)'s difference from it on a capped cluster."], "members": [{"member": "NH3", "note": "0.9 per nm²; N bonded to the surface's Mo at 2.30 Å; in r²SCAN+rVV10 its class is unchecked against measurements; in RPA its class is unchecked against measurements", "RPA": -1.07, "r²SCAN+rVV10": -1.19, "rev-vdW-DF2": -1.1, "vdW-DF2": -0.89, "RPBE": -0.57}, {"member": "aniline", "note": "0.9 per nm²; N bonded to the surface's Mo at 2.40 Å; in r²SCAN+rVV10 its class is unchecked against measurements; in RPA its class is unchecked against measurements", "RPA": -1.29, "r²SCAN+rVV10": -1.38, "rev-vdW-DF2": -1.22, "vdW-DF2": -1.03}], "agreement": {"margin": 0.05, "all methods": {"on_each_member's_sign": {"agree": 2, "disagree": 0}, "on_each_pair's_order": {"agree": 1, "disagree": 0}}, "r²SCAN+rVV10 against RPA": {"on_each_member's_sign": {"agree": 2, "disagree": 0}, "on_each_pair's_order": {"agree": 1, "disagree": 0}, "mean_difference": -0.105, "mean_absolute_difference_as_percent_of_the_mean_size": 8.9, "mean_absolute_difference_in_changes_between_members_as_percent_of_their_mean_size": 13.6}, "rev-vdW-DF2 against RPA": {"on_each_member's_sign": {"agree": 2, "disagree": 0}, "on_each_pair's_order": {"agree": 1, "disagree": 0}, "mean_difference": 0.02, "mean_absolute_difference_as_percent_of_the_mean_size": 4.2, "mean_absolute_difference_in_changes_between_members_as_percent_of_their_mean_size": 45.5}, "vdW-DF2 against RPA": {"on_each_member's_sign": {"agree": 2, "disagree": 0}, "on_each_pair's_order": {"agree": 1, "disagree": 0}, "mean_difference": 0.22, "mean_absolute_difference_as_percent_of_the_mean_size": 18.6, "mean_absolute_difference_in_changes_between_members_as_percent_of_their_mean_size": 36.4}}}]}